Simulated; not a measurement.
{"series": "Zn clusters on TiN(111), with a full layer of NH in the places of the next N", "what_changes": "the number of atoms", "about": "These values are gathered from the members' own records, and the series may have further members that aren't given here. A pair of members is compared in the methods that have both. The methods disagree on it if two put it in opposite orders, each by more than any stated margin, and it's otherwise too close to tell if one is within that margin. Signs are counted likewise. A percentage is null where the mean size is within the margin. Agreement between methods doesn't show that they're right.", "quantities": [{"quantity": "binding of the last atom, against a lone adatom, in eV", "methods_and_checks": ["Slab DFT in our DFT code, on the lowest flat and heaped clusters that a search with learned potentials and DFT found. Each semilocal method relaxed those, and any hybrid's or VASP's values are single points. A positive binding is a gain. One that breaks or much stretches a bond of the slab counts as reacted, and is used only where no other was found, or where most clusters react. A cluster is heaped if an atom sits on top of others, or stands over 1.2 Å above one and clearly further from the slab, so an upright one counts. Any other is called flat, and can be tilted, puckered or even three-dimensional. Either may be a saddle. This method missed our own marks against measurements. In r²SCAN+rVV10, dimers' binding on metals had a median error of 47% (0.09 eV; always guessing the measured median gives 34%), too strong in 6 of 14, with the right sign in 10 of 11 changes over 0.1 eV. Lone atoms' binding, nearly all on metals, had a median error of 26% (0.53 eV; always guessing the measured median gives 15%), too strong in 21 of 26, with the right sign in 48 of 62 changes over 0.1 eV. Whether the flat cluster of six is the lower gave the observed wetting in 50 of 59 pairs, and wrongly said 'wets' in 9 and 'does not wet' in 0, while guessing that metals alone are wetted gets 50. No nitride, silica or passivated face was among these. The search can miss a form's lowest cluster, and the slab, its mesh or a sheet's cell can be too small. A search of twice the effort from another seed, on 25 random pairs whose surface mostly stays intact, ended over 0.1 eV lower for 8 of 129 structures and as much higher for 1 (by at most 1.2 eV, or 11% of that one's binding against free atoms). It found 6 forms that the first hadn't, and missed 3. With a denser mesh (and a metal one layer thicker) or a wider sheet, the binding per atom of 12 clusters of four against free atoms moved by at most 0.09 eV (2%). Heaped less flat moved by at most 0.11 eV (10% of its mean size), but for one case whose new search missed the lowest heap, by 2.0 eV."], "members": [{"member": "2 atoms", "note": "Its own record lists doubts.", "r²SCAN+rVV10": 0.13, "PBEsol": 0.15}, {"member": "3 atoms", "note": "Its own record lists doubts.", "r²SCAN+rVV10": 0.46, "PBEsol": 0.48}, {"member": "5 atoms", "note": "Its own record lists doubts.", "r²SCAN+rVV10": 0.64, "RPBE": -0.05, "PBEsol": 0.68}, {"member": "6 atoms", "note": "Its own record lists doubts.", "r²SCAN+rVV10": 0.37, "RPBE": 0.23, "PBEsol": 0.35}], "agreement": {"margin": 0.05, "all methods": {"on_each_member's_sign": {"agree": 3, "disagree": 0, "too_close_to_tell": 1}, "on_each_pair's_order": {"agree": 5, "disagree": 1}}, "PBEsol against r²SCAN+rVV10": {"on_each_member's_sign": {"agree": 4, "disagree": 0}, "on_each_pair's_order": {"agree": 6, "disagree": 0}, "mean_difference": 0.015, "mean_absolute_difference_as_percent_of_the_mean_size": 6.2, "mean_absolute_difference_in_changes_between_members_as_percent_of_their_mean_size": 11.1}, "RPBE against r²SCAN+rVV10": {"on_each_member's_sign": {"agree": 1, "disagree": 0, "too_close_to_tell": 1}, "on_each_pair's_order": {"agree": 0, "disagree": 1}, "mean_difference": -0.415, "mean_absolute_difference_as_percent_of_the_mean_size": 82.2, "mean_absolute_difference_in_changes_between_members_as_percent_of_their_mean_size": 203.7}}}, {"quantity": "energy per atom over the bulk metal, in eV", "methods_and_checks": ["Slab DFT in our DFT code, on the lowest flat and heaped clusters that a search with learned potentials and DFT found. Each semilocal method relaxed those, and any hybrid's or VASP's values are single points. A positive binding is a gain. One that breaks or much stretches a bond of the slab counts as reacted, and is used only where no other was found, or where most clusters react. A cluster is heaped if an atom sits on top of others, or stands over 1.2 Å above one and clearly further from the slab, so an upright one counts. Any other is called flat, and can be tilted, puckered or even three-dimensional. Either may be a saddle. This method missed our own marks against measurements. In r²SCAN+rVV10, dimers' binding on metals had a median error of 47% (0.09 eV; always guessing the measured median gives 34%), too strong in 6 of 14, with the right sign in 10 of 11 changes over 0.1 eV. Lone atoms' binding, nearly all on metals, had a median error of 26% (0.53 eV; always guessing the measured median gives 15%), too strong in 21 of 26, with the right sign in 48 of 62 changes over 0.1 eV. Whether the flat cluster of six is the lower gave the observed wetting in 50 of 59 pairs, and wrongly said 'wets' in 9 and 'does not wet' in 0, while guessing that metals alone are wetted gets 50. No nitride, silica or passivated face was among these. The search can miss a form's lowest cluster, and the slab, its mesh or a sheet's cell can be too small. A search of twice the effort from another seed, on 25 random pairs whose surface mostly stays intact, ended over 0.1 eV lower for 8 of 129 structures and as much higher for 1 (by at most 1.2 eV, or 11% of that one's binding against free atoms). It found 6 forms that the first hadn't, and missed 3. With a denser mesh (and a metal one layer thicker) or a wider sheet, the binding per atom of 12 clusters of four against free atoms moved by at most 0.09 eV (2%). Heaped less flat moved by at most 0.11 eV (10% of its mean size), but for one case whose new search missed the lowest heap, by 2.0 eV."], "members": [{"member": "2 atoms", "note": "Its own record lists doubts.", "r²SCAN+rVV10": 1.41, "PBEsol": 1.37}, {"member": "3 atoms", "note": "Its own record lists doubts.", "r²SCAN+rVV10": 1.28, "RPBE": 0.7, "PBEsol": 1.24}, {"member": "4 atoms", "note": "Its own record lists doubts.", "r²SCAN+rVV10": 1.09, "RPBE": 0.62, "PBEsol": 1.03}, {"member": "5 atoms", "note": "Its own record lists doubts.", "r²SCAN+rVV10": 1.04, "RPBE": 0.65, "PBEsol": 0.98}, {"member": "6 atoms", "note": "Its own record lists doubts.", "r²SCAN+rVV10": 1.05, "RPBE": 0.63, "PBEsol": 1.0}], "agreement": {"margin": 0.04, "all methods": {"on_each_member's_sign": {"agree": 5, "disagree": 0}, "on_each_pair's_order": {"agree": 7, "disagree": 0, "too_close_to_tell": 3}}, "PBEsol against r²SCAN+rVV10": {"on_each_member's_sign": {"agree": 5, "disagree": 0}, "on_each_pair's_order": {"agree": 8, "disagree": 0, "too_close_to_tell": 2}, "mean_difference": -0.05, "mean_absolute_difference_as_percent_of_the_mean_size": 4.3, "mean_absolute_difference_in_changes_between_members_as_percent_of_their_mean_size": 6.2}, "RPBE against r²SCAN+rVV10": {"on_each_member's_sign": {"agree": 4, "disagree": 0}, "on_each_pair's_order": {"agree": 3, "disagree": 0, "too_close_to_tell": 3}, "mean_difference": -0.465, "mean_absolute_difference_as_percent_of_the_mean_size": 41.7, "mean_absolute_difference_in_changes_between_members_as_percent_of_their_mean_size": 81.6}}}, {"quantity": "heaped less flat, for the whole cluster (positive if flat is lower), in eV", "methods_and_checks": ["Slab DFT in our DFT code, on the lowest flat and heaped clusters that a search with learned potentials and DFT found. Each semilocal method relaxed those, and any hybrid's or VASP's values are single points. A positive binding is a gain. One that breaks or much stretches a bond of the slab counts as reacted, and is used only where no other was found, or where most clusters react. A cluster is heaped if an atom sits on top of others, or stands over 1.2 Å above one and clearly further from the slab, so an upright one counts. Any other is called flat, and can be tilted, puckered or even three-dimensional. Either may be a saddle. This method missed our own marks against measurements. In r²SCAN+rVV10, dimers' binding on metals had a median error of 47% (0.09 eV; always guessing the measured median gives 34%), too strong in 6 of 14, with the right sign in 10 of 11 changes over 0.1 eV. Lone atoms' binding, nearly all on metals, had a median error of 26% (0.53 eV; always guessing the measured median gives 15%), too strong in 21 of 26, with the right sign in 48 of 62 changes over 0.1 eV. Whether the flat cluster of six is the lower gave the observed wetting in 50 of 59 pairs, and wrongly said 'wets' in 9 and 'does not wet' in 0, while guessing that metals alone are wetted gets 50. No nitride, silica or passivated face was among these. The search can miss a form's lowest cluster, and the slab, its mesh or a sheet's cell can be too small. A search of twice the effort from another seed, on 25 random pairs whose surface mostly stays intact, ended over 0.1 eV lower for 8 of 129 structures and as much higher for 1 (by at most 1.2 eV, or 11% of that one's binding against free atoms). It found 6 forms that the first hadn't, and missed 3. With a denser mesh (and a metal one layer thicker) or a wider sheet, the binding per atom of 12 clusters of four against free atoms moved by at most 0.09 eV (2%). Heaped less flat moved by at most 0.11 eV (10% of its mean size), but for one case whose new search missed the lowest heap, by 2.0 eV."], "members": [{"member": "4 atoms", "note": "Its own record lists doubts.", "r²SCAN+rVV10": -0.71, "PBEsol": -0.77}, {"member": "5 atoms", "note": "Its own record lists doubts.", "r²SCAN+rVV10": -0.91, "RPBE": -0.13, "PBEsol": -1.0}, {"member": "6 atoms", "note": "Its own record lists doubts.", "r²SCAN+rVV10": -0.57, "RPBE": -0.22, "PBEsol": -0.7}], "agreement": {"margin": 0.05, "all methods": {"on_each_member's_sign": {"agree": 3, "disagree": 0}, "on_each_pair's_order": {"agree": 2, "disagree": 1}}, "PBEsol against r²SCAN+rVV10": {"on_each_member's_sign": {"agree": 3, "disagree": 0}, "on_each_pair's_order": {"agree": 3, "disagree": 0}, "mean_difference": -0.0933, "mean_absolute_difference_as_percent_of_the_mean_size": 12.8, "mean_absolute_difference_in_changes_between_members_as_percent_of_their_mean_size": 20.6}, "RPBE against r²SCAN+rVV10": {"on_each_member's_sign": {"agree": 2, "disagree": 0}, "on_each_pair's_order": {"agree": 0, "disagree": 1}, "mean_difference": 0.565, "mean_absolute_difference_as_percent_of_the_mean_size": 76.4, "mean_absolute_difference_in_changes_between_members_as_percent_of_their_mean_size": 126.5}}}]}